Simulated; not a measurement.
{"what": "One Ar atom of 50 eV hits a monolayer of MoS₂, at 55° from the normal, as an ion from a plasma would", "aimed_at": "point 2 of an evenly scattered sequence, travelling at 36° from the x axis", "series": "Other records change one of the energy, the projectile, the angle, the aim and the surface.", "method": "Born–Oppenheimer dynamics on r²SCAN forces from plane-wave PAW DFT in VASP, at a cutoff of 400 eV, with the PAW files S_GW, Mo_sv_GW and Ar_GW, the Γ point, Gaussian smearing of 0.08 eV and no dipole correction. Our script moved the atoms by velocity Verlet, with a varying time step. The slab was relaxed in r²SCAN, to forces of 0.01 eV/Å, and starts at rest, with no thermal or zero-point motion. The Ar arrives as a neutral atom with 50 eV far from the surface, and stands for an ion that has been neutralised on its way in. Atoms over 7.1 Å to the side of the first contact have a weak friction, which takes up what would have spread sideways, unless the projectile has touched them or they're off their sites. Spin-polarised states are tried as atoms come loose. They're also tried every 70 steps while a bond is broken. From 370 fs on, up to 32 more trials come every four steps while a recoil of B, C, N, O, S, Se, Mo or W that has been torn from its bonds has no moment, or has come back with a high spin (when a lower one is tried), and up to 20 of them every ten steps while a bond is broken and there's no spin. A torn recoil counts as loose. If a trial's state is lower, and the atom or group that gains the moment is loose, that gets the difference back as motion, having been pulled back by too high a state. Otherwise the difference is lost. Whatever comes clear of the slab is taken out of the cell, and its energy is corrected for the rest of its way by calculating it and the slab apart. The run ends 60 fs after the last atom had 1 eV or was on its way out, or at a limit of time or steps. It goes on for up to 510 fs after the hardest collision while a halogen, or a projectile heavier than He, is driven in and most of the energy is potential, since it may then rebound. This one first stopped at 370 fs, and was continued in case a displaced atom had been slow only at its turning point. If a bond has changed, or the slab has gained or lost an atom, it's then relaxed with its back held, which is a sudden quench.", "surface": "The sheet has the bulk crystal's lattice, and hangs free. For this impact it was repeated sideways, to 2.25 times the area. The cell is Mo₃₆S₇₂, over 314 Å², and 3.1 Å thick.", "known_errors": "This is one trajectory, and no yield or mean. The first collision changes smoothly with the aim and the energy, but what leaves and what damage stays can change wholly with a shift of a few tenths of an Å, as a real surface's vibrations would bring. The surface is undamaged, where one under a plasma is soon disordered. The electrons stay in their ground state, so an ion's neutralisation energy and any heating of the electrons are left out. The usual cells' sizes and frictions were tested with the learned potential NEP89 and a ZBL repulsion, on 780 impacts of Ar at 25 to 75 eV on 13 surfaces, against cells of about 800 to 1,500 atoms, which for the amorphous ones were wider but no deeper. The projectile's fate was the same in 97%, and the energy that it kept differed by a mean 0.4% of the impact's. Where either cell lost an atom off its top, both lost as many in about 70%. The counts of broken bonds differed by 28% of their mean. The sheet has no substrate, which would stiffen it, and could catch or send back what passes through. This sort of impact hasn't been checked against measurements.", "doubts": ["Some of these results are doubtful; see the notes after them."], "depths": "Depths count down from the host's top, which is the highest atom of its own elements in the slab at rest, outside any loose molecule, and are negative above that. Bonds are judged by distance.", "first_atoms_near_the_line_of_flight_in_r²SCAN": [{"atom": "S", "depth_Å": 0.0, "off_the_line_by_Å": 1.18, "bonded_to": "3 Mo", "its_shortest_bond_Å": 2.4, "Bader_charge_e": -0.65}, {"atom": "S", "depth_Å": 0.0, "off_the_line_by_Å": 1.53, "bonded_to": "3 Mo", "its_shortest_bond_Å": 2.4, "Bader_charge_e": -0.65}, {"atom": "Mo", "depth_Å": 1.56, "off_the_line_by_Å": 1.36, "bonded_to": "6 S", "its_shortest_bond_Å": 2.4, "Bader_charge_e": 1.29}, {"atom": "S", "depth_Å": 0.0, "off_the_line_by_Å": 1.76, "bonded_to": "3 Mo", "its_shortest_bond_Å": 2.4, "Bader_charge_e": -0.65}], "outcome_in_r²SCAN": "The Ar is reflected, and keeps 30.65 eV (61.3% of its energy). Nothing else leaves within 701 fs. No bond is left broken or new.", "the_trajectory_in_r²SCAN": {"fs": 701, "steps": 267, "the_projectile's_greatest_depth_Å": -1.11, "its_closest_approaches_Å": {"Mo": 2.74, "S": 1.62}, "falls_to_a_lower_electronic_state": ["0.09 eV at 332 fs, of which 0.09 went back into motion"], "what_came_clear": [{"what": "Ar", "through": "the top", "clear_after_fs": 98, "kinetic_energy_far_away_eV": 30.65, "degrees_from_the_normal": 58, "turned_by_degrees": 67, "cost_of_the_rest_of_its_way_when_taken_out_eV": 0.02}], "greatest_kinetic_energy_of_one_of_the_slab's_atoms_eV": {"S": {"in_the_trajectory": 7.12, "from_a_head-on_collision_of_two_free_atoms": 49.4}, "Mo": {"in_the_trajectory": 2.6, "from_a_head-on_collision_of_two_free_atoms": 41.51}}, "where_the_energy_is_at_the_end_eV": {"the_motion_of_all_that_left": 30.65, "the_motion_of_all_that_stayed": 6.42, "potential_energy": 7.47, "taken_up_by_friction": 5.4, "lost_in_changes_of_electronic_state": 0.0, "lost_by_the_total's_error": 0.07}, "some_steps": {"columns": ["fs", "the projectile's depth, Å", "its kinetic energy, eV", "its nearest atom, Å", "the slab's kinetic energy, eV", "the potential energy, eV"], "rows": [[0.8, -3.6, 50.02, "S 3.73", 0.0, -0.02], [5.0, -3.23, 50.0, "S 3.36", 0.0, 0.01], [9.2, -2.86, 49.93, "S 3.10", 0.0, 0.09], [13.4, -2.49, 49.72, "S 2.96", 0.0, 0.3], [17.6, -2.12, 48.66, "S 2.41", 0.02, 1.36], [21.9, -1.76, 44.46, "S 1.91", 0.25, 5.33], [26.5, -1.45, 36.99, "S 1.63", 2.24, 10.85], [27.5, -1.4, 35.82, "S 1.62", 3.12, 11.15], [41.7, -1.11, 29.66, "S 1.87", 4.2, 16.23], [58.2, -1.53, 29.91, "S 2.27", 9.5, 10.66], [80.0, -2.75, 30.54, "S 3.10", 9.05, 10.51], [96.0, -3.79, 30.66, "S 4.05", 6.85, 12.54], [139.5, null, null, null, 7.38, 11.75], [679.6, null, null, null, 6.69, 7.31]]}}, "the_hardest_collision": {"about": "The step with the greatest force on the projectile, before anything had left. Its potential energy counts from the slab at rest and the projectile far away, and is a single point in each method on r²SCAN's structures.", "fs": 27.5, "depth_Å": -1.4, "nearest_atom": "S", "distance_Å": 1.62, "r²SCAN_force_eV_per_Å": 26.8, "the_projectile's_kinetic_energy_eV": 35.82, "potential_energy_eV": {"r²SCAN": 11.15, "r²SCAN+rVV10": 10.99, "PBEsol": 10.49, "RPBE": 11.49}, "the_methods'_spread": "1.00 eV, which is 2% of the impact's energy"}, "starting_structure": {"about": "36 atoms at and beneath the first contact, relaxed in r²SCAN. All places are in Cartesian Å, with x and y from the aim, and z from the host's top. The line of flight crosses x = y = 0 at z = 2.00.", "cell": [[-19.039, 0.0, 0.0], [-9.52, -16.488, 0.0], [0.0, 0.0, 17.1]], "r²SCAN_gap_on_these_k-points_eV": 1.78, "atoms": ["S 0.51 0.84 0.00", "S -1.08 -1.91 0.00", "S -2.66 0.84 0.00", "S 2.10 -1.91 0.00", "S -1.08 3.59 0.00", "S 3.68 0.84 0.00", "S -4.25 -1.91 0.00", "S 2.10 3.59 0.00", "S 0.51 -4.66 0.00", "S -2.66 -4.66 0.00", "S -4.25 3.59 0.00", "S -5.83 0.84 0.00", "S 5.27 -1.91 0.00", "S 3.68 -4.66 0.00", "Mo 0.51 -0.99 -1.56", "Mo -1.08 1.75 -1.56", "Mo -2.66 -0.99 -1.56", "Mo 2.10 1.75 -1.56", "Mo -1.08 -3.74 -1.56", "Mo 3.68 -0.99 -1.56", "Mo 2.10 -3.74 -1.56", "Mo -4.25 1.75 -1.56", "Mo 0.51 4.50 -1.56", "Mo -2.66 4.50 -1.56", "Mo -4.25 -3.74 -1.56", "Mo -5.83 -0.99 -1.56", "S 0.51 0.84 -3.11", "S -1.08 -1.91 -3.11", "S -2.66 0.84 -3.11", "S 2.10 -1.91 -3.11", "S -1.08 3.59 -3.11", "S 3.68 0.84 -3.11", "S -4.25 -1.91 -3.11", "S 2.10 3.59 -3.11", "S 0.51 -4.66 -3.11", "S -2.66 -4.66 -3.11"]}, "notes_on_the_results": {"doubts": ["The run reached its limit of time at 701 fs, while an atom was still fast or loose or might rebound, so more might yet have happened."]}, "run_times": ["r²SCAN relaxation in VASP (108 atoms): 1,553 s on 32 vCPUs (AMD EPYC).", "single points of a free atom or molecule in VASP, in several spin states (r²SCAN) (1 atoms): 32 s on 16 vCPUs (AMD EPYC).", "a leg of a r²SCAN trajectory in VASP, 8 runs (109 atoms): 3,557 to 8,211 s each on 32 vCPUs (AMD EPYC, Intel Xeon).", "single points in VASP (r²SCAN, r²SCAN+rVV10, PBEsol, RPBE), 2 runs (108 to 109 atoms): 828 to 1,070 s each on 32 vCPUs (AMD EPYC, Intel Xeon).", "single points of a free atom or molecule in VASP, in several spin states (r²SCAN, r²SCAN+rVV10, PBEsol, RPBE) (1 atoms): 54 s on 16 vCPUs (AMD EPYC).", "r²SCAN single point in VASP, with Bader's charges by critic2 (108 atoms): 309 s on 32 vCPUs (AMD EPYC)."]}